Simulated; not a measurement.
{"formula": "Zr3Mn2In", "space_group": "P4/mmm", "property": "orbital make-up of the electronic states", "method": {"name": "r²SCAN, with Löwdin's projections of the states", "program": "our DFT code", "known_error": "In our tests on 61 crystals, our DFT code and VASP agreed within 0.05 eV on a centre and 1 point on a share nine times in ten, but another choice of orbitals often changes a share by 10 to 60% of itself, and typically moves a centre by 0.1 eV, or by 0.3 for an early metal's d and 0.7 for a metal's p."}, "notes": ["Our DFT code projects the states on free atoms' orbitals, made orthogonal by Löwdin's method, and our own script averages over energy, so counts and shares are approximate.", "A shell's centre is the mean energy of the middle 80% of its filled states, over all its element's atoms, and its marks are the means around their 10% and 90% points. Its count includes its share of the bonds, so a formally empty shell has one too.", "Energies are from the Fermi level, and states are counted down to −12 eV, or −17 for Zr 4d, In 5s and In 5p. A shell may have gaps between its marks, so its centre is a mean and needn't be a level. Weight in a distant band can pull a mark far out, and the centre too.", "Densities of states are of both spins, and are converged to about 5%, except beside narrow peaks and in dips. Those at the Fermi level are averaged over about 0.1 eV, so beside a steep edge they take in its tail.", "The rest of the states lies in shells that aren't named, such as most elements' outer s, or in no orbital, as between the atoms. Most metals' empty p shells aren't projected on, so their neighbours' counts and shares take in part of that weight.", "These states are calculated without spin–orbit coupling, which would split In 5p.", "The remaining notes are on the crystal's structure and ground state.", "r²SCAN can give a metal moments that are too large, or that the real one lacks, and can choose the wrong order.", "r²SCAN's large moments on Mn made several metals' volumes over 5% too large in our tests."], "caution": "The crystal's structure or ground state is in some doubt; see the notes after the results.", "values": {"filled_shells": {"Zr 4d": {"electrons_per_atom": 3.2, "centre_eV": -1.68, "lower_mark_eV": -3.8, "upper_mark_eV": -0.3}, "Mn 3d": {"electrons_per_atom": 5.5, "centre_eV": -2.87, "lower_mark_eV": -3.7, "upper_mark_eV": -1.1}, "In 5s": {"electrons_per_atom": 1.1, "centre_eV": -6.1, "lower_mark_eV": -8.4, "upper_mark_eV": -2.8}, "In 5p": {"electrons_per_atom": 2.3, "centre_eV": -2.74, "lower_mark_eV": -6.5, "upper_mark_eV": -0.6}}, "states_at_the_fermi_level_per_eV_per_atom": 0.82, "mean_states_per_eV_per_atom_in_ranges_from_the_fermi_level": {"−1.5 to 0 eV": 0.89, "−0.3 to 0 eV": 0.9, "0 to 0.3 eV": 0.68, "0 to 1.5 eV": 0.98}, "shares_at_the_fermi_level_percent": {"Zr 4d": 62, "Mn 3d": 18, "In 5p": 6, "In 5s": 1, "the rest": 13}, "states_at_the_fermi_level_per_eV_per_atom_of_its_element": {"Zr 4d": 1.03, "Mn 3d": 0.45, "In 5s": 0.027, "In 5p": 0.28}}, "structure": {"cell": {"a": 3.12, "c": 12.388}, "sites": [["Zr", "1a", 0, 0, 0], ["Zr", "2g", 0, 0, 0.3161], ["Mn", "2h", 0.5, 0.5, 0.1599], ["In", "1d", 0.5, 0.5, 0.5]], "relaxed_in": "r²SCAN", "starting_structure": "a guess, made by putting other elements into a known structure and scaling its cell"}, "ground_state": {"method": "r²SCAN", "program": "our DFT code", "energy_above_hull_meV_per_atom": 106, "magnetic_order": "antiferromagnetic"}, "notes_on_the_results": {"notes": ["Within 1.5 eV of the Fermi level the density of states, per eV and atom and averaged over about 0.1 eV, is highest (1.44) at +1.15 eV. Within 1.5 eV of the Fermi level it is lowest (0.59) at +0.35 eV.", "The remaining notes are on the crystal's structure and ground state.", "The crystal's relaxation moved far from the starting structure."]}, "run_times": {"this_property": ["Our DFT code, r²SCAN single point with density of states (12 atoms, 363 k-points, 1,323-point k-mesh for the density of states, spin-polarised): 37 s on 16 vCPUs (AMD EPYC)."]}}